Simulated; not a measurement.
{"reaction": "Rh(C2H4)(acac) + Si2H6 → Rh(C2H4)(SiH3)2(acac)", "what": "Oxidative addition in the gas: the metal inserts into the Si–SiH3 bond of Si2H6.", "abbreviations": {"acac": "acetylacetonate, C5H7O2"}, "about": "One reaction of two uncharged molecules in the gas. The first is a precursor for atomic layer or chemical vapour deposition, a fragment of one or the product of its earlier exchanges, and the other a co-reactant, etchant, by-product or radical that it may meet. Such reactions run where doses overlap, and are only analogues of those on a surface. The reaction was listed by rule, so the same pair may react faster in another way, and its molecules may never have been made. Each is taken as a monomer, though some, such as BH3 and many of Al's, dimerise. Formulas show which atoms are joined, and no multiple bonds.", "method": {"program": "PySCF 2.15.1, in Gaussian basis sets with density fitting. Elements beyond Kr have scalar-relativistic core potentials, and lighter ones no relativity.", "search": "The learned potential OrbMol-v2 searched each molecule's shapes, conformers and spins. It sought the path from random guesses with the bonds half made, and by drawing the free molecules together, and followed each saddle down on both sides. Isomers of one complex are taken to interconvert freely.", "structures": "The lowest few forms of each molecule and the lowest path's saddles were relaxed in ωB97X-D3(BJ), in def2-TZVP with def2-SVP on C and H. So were that path's intermediates, and the reactants' complex and the deepest one where the potential binds them by over 34 kJ/mol, in one whole spin. That functional also gave the harmonic vibrations (by finite differences), the dipoles, the Mayer bond orders and the Hirshfeld charges, whose free atoms are spherical, spin-restricted Hartree–Fock ones.", "energies": "Single points on those structures in def2-TZVPD, with no counterpoise correction. ωB97M-V is the main method, and each molecule has the spin that is lowest in it. Open shells are unrestricted, and so is a singlet saddle, pair's complex or molecule with a partly filled d shell, where ωB97X-D3(BJ) finds that lower. Those states were tested for stability only in that functional, from which the others start. The d⁰ molecules of Cr, Ru and Os were tested too, unless a doubt says otherwise, but are taken as open shells only where all four functionals prefer that by 8 kJ/mol or more, since exact exchange favours it. Other singlet molecules are restricted and untested. r²SCAN has no exact exchange, and usually puts barriers too low. Spin–orbit coupling is left out, but for the levels of free O, OH and halogen atoms, which are from separate first-order PBE0 runs in our DFT code.", "thermal_terms": "Ideal gases at 1 bar, of rigid rotors with unscaled harmonic vibrations, each in one conformer. The entropy of modes under about 100 cm⁻¹ is damped by Grimme's formula. All the methods share these terms.", "rates": "Transition-state theory from the free reactants over each saddle, with Eckart's tunnelling. That is in series with their meeting, as hard spheres 5 Å across, and with the products' parting, by detailed balance with such a meeting (or for a single product, with its falling apart at kT/h). They're forward rates, in the limit of high pressure, with any complex in a steady state. An error of 10 kJ/mol changes one eightfold at 300 °C. The shared entropies' error can be tenfold too, and isn't in the spread."}, "known_errors": ["Against measurements on small molecules, ωB97M-V missed three of our five marks. Its reaction enthalpies are off by 7 kJ/mol on average (8%) in 27 cases with no transition metal, which passed, and by 20 (24%) in 14 with one, which missed. Its 16 rates of abstraction are off threefold on average, which passed. Its 12 other rates are off twentyfold, and their changes between like cases by 106%, which missed. The worst are its only two of transition metals: Ti(NMe2)4 with NH3 is ten million times too slow, for no known reason, and Fe(CO)4 with H2, which changes spin, 20,000 times too fast. Its 20 activation energies are off by 7 kJ/mol (42%), which missed. In that order CCSD(T), which lacks that Ti case, is off by 6%, 16%, elevenfold, eightfold and 21%. Four more cases have no calculated rate. Nearly all the rates are of silanes and germanes, and none is of Mo, W, Ru, Rh or Ir, nor of an exchange between centres, a silylation, an addition to an oxo or a transfer of O.", "In 47 random cases with a rate, most of them small, a separate search from other random starts gave one over ten times higher in 1 (2%), by 300,000 times, and over ten times lower in 2.", "DFT refines only the potential's lowest saddle for a stage, unless that fails. "], "molecules": {"Rh(C2H4)(acac)": {"spin": "singlet", "other_spins_over_it_kJ_mol": {"triplet": {"ωB97M-V": 33.1, "PW6B95-D3(BJ)": 39.2, "PBE0-D3(BJ)": 32.6, "r²SCAN-D4": 37.9}}, "charges_e": ["Rh +0.33"], "dipole_D": 1.58, "symmetry_number": 1}, "Si2H6": {"spin": "singlet", "reacting_bonds": ["Si–Si 2.33 Å, order 0.95"], "charges_e": ["Si +0.20"], "dipole_D": 0.0, "symmetry_number": 6}, "Rh(C2H4)(SiH3)2(acac)": {"spin": "singlet", "reacting_bonds": ["Rh–Si 2.30 Å, order 0.87", "Rh–Si 2.29 Å, order 0.88"], "charges_e": ["Rh +0.29"], "dipole_D": 3.49, "symmetry_number": 1}}, "the_parted_bond_in_the_product": "Si–Si 2.73 Å, order 0.29", "reaction_enthalpy_at_298_K_kJ_mol": {"ωB97M-V": -184.2, "PW6B95-D3(BJ)": -182.6, "PBE0-D3(BJ)": -189.0, "r²SCAN-D4": -208.7, "range": "26.1 kJ/mol, 14% of their mean size", "signs": "agree"}, "of_which_zero_point_kJ_mol": 10.8, "reaction_entropy_at_298_K_J_mol_K": -175.3, "ωB97M-V_reaction_free_energy_at_1_bar_kJ_mol": {"100 °C": -118.4, "200 °C": -100.5, "300 °C": -82.7, "400 °C": -65.1}, "paths": [{"whole_spin": "singlet", "tries": 104, "path": "The lowest found. A lower one may exist.", "stages": [{"saddle_between": "the reactants' complex and the product, by descents in DFT", "imaginary_mode_cm-1": "460i", "enthalpy_over_the_free_reactants_at_298_K_kJ_mol": {"ωB97M-V": -95.2, "PW6B95-D3(BJ)": -102.8, "PBE0-D3(BJ)": -108.8, "r²SCAN-D4": -125.4, "range": "30.2 kJ/mol, 28% of their mean size", "signs": "agree"}, "of_which_zero_point_kJ_mol": 4.5, "entropy_at_298_K_J_mol_K": -177.7, "parting": ["Si–Si 2.44 Å, order 0.71"], "forming": ["Rh–Si 2.39 Å, order 0.55", "Rh–Si 2.46 Å, order 0.55"], "other_bonds_between_the_two": ["Rh–H 1.95 Å, order 0.20"], "charge_on_the_first_reactants_atoms_e": 0.13, "structure_Å": "Rh 0.00 0.00 0.00; C -1.71 1.06 -0.76; H -2.31 0.30 -1.27; H -1.44 1.93 -1.36; C -1.69 1.13 0.63; H -1.39 2.05 1.13; H -2.28 0.43 1.23; C -1.98 -3.87 0.05; H -1.60 -4.90 -0.02; H -2.66 -3.68 -0.80; H -2.57 -3.76 0.97; C -0.87 -2.84 0.04; O -1.27 -1.64 0.09; C 0.47 -3.28 -0.02; H 0.64 -4.35 -0.08; C 1.61 -2.46 0.03; C 2.98 -3.10 0.01; H 3.52 -2.80 0.92; H 2.93 -4.20 -0.05; H 3.54 -2.71 -0.85; O 1.63 -1.19 0.09; Si 1.45 1.90 -0.05; H 2.92 1.89 0.08; H 0.91 1.21 1.23; H 0.89 3.27 -0.07; Si 0.97 0.74 -2.14; H 0.45 1.85 -2.98; H 0.18 -0.47 -2.54; H 2.37 0.45 -2.55"}], "lowest_complexes_found": [{"what": "the reactants' complex", "enthalpy_over_the_free_reactants_at_298_K_kJ_mol": {"ωB97M-V": -160.2, "PW6B95-D3(BJ)": -162.3, "PBE0-D3(BJ)": -172.9, "r²SCAN-D4": -187.8, "range": "27.6 kJ/mol, 16% of their mean size", "signs": "agree"}, "entropy_at_298_K_J_mol_K": -171.3, "parting": ["Si–Si 2.33 Å, order 0.92"], "forming": ["Rh–Si 2.30 Å, order 0.76", "Rh–Si 3.28 Å, order 0.08"], "other_bonds_between_the_two": ["Rh–H 1.59 Å, order 0.57"], "charge_on_the_first_reactants_atoms_e": 0.12}]}], "rates": {"°C": [100, 200, 300, 400], "log10_rate_constant_cm3_per_molecule_and_s": {"ωB97M-V": [-9.5, -9.4, -9.4, -9.4], "PW6B95-D3(BJ)": [-9.5, -9.4, -9.4, -9.4], "PBE0-D3(BJ)": [-9.5, -9.4, -9.4, -9.4], "r²SCAN-D4": [-9.5, -9.4, -9.4, -9.4], "range": [0.0, 0.0, 0.0, 0.0]}, "ωB97M-V_log10_chance_per_collision": [0.0, 0.0, 0.0, 0.0], "ωB97M-V_limited_at_300_°C_by": "the reactants' meeting, so this is only a ceiling, and the need to line up can make the real rate far lower", "ωB97M-V_tunnelling_factor_at_the_highest_saddle": [1.0, 1.0, 1.0, 1.0]}, "doubts": ["A single product has to lose its energy in collisions, so at a reactor's low pressure the rate can be far lower, or the product may fall apart in another way.", "Some of these results are doubtful; see the notes after them."], "notes_on_the_results": {"doubts": ["Its highest saddle lies below the free reactants in electronic energy, where transition-state theory overstates the rate. No barrier was sought on the way into the complex before it.", "In the product the parted bond is only 0.40 Å longer than it was, so some of it remains, as a bridge or as in a σ complex."]}, "run_times": ["search over shapes, conformers and spins, with the learned potential OrbMol-v2, 2 runs (8 to 21 atoms): 16 to 115 s each on 4 vCPUs (AMD EPYC, Intel Xeon).", "ωB97X-D3(BJ) relaxations and vibrations, and single points in four functionals, in PySCF (21 atoms): 4,312 s on 8 vCPUs (AMD EPYC).", "ωB97X-D3(BJ) relaxations and vibrations, and single points in four functionals, in PySCF (8 atoms): 60 s on 4 vCPUs (AMD EPYC).", "search over shapes, conformers and spins, with the learned potential OrbMol-v2 (29 atoms): 161 s on 16 vCPUs (AMD EPYC).", "ωB97X-D3(BJ) relaxations and vibrations, and single points in four functionals, in PySCF (29 atoms): 3,519 s on 16 vCPUs (AMD EPYC).", "search for a reaction's path, with the learned potential OrbMol-v2 (29 atoms): 1,567 s on 16 vCPUs (AMD EPYC).", "ωB97X-D3(BJ) saddle search and vibrations, and single points in four functionals, in PySCF (29 atoms): 7,250 s on 16 vCPUs (AMD EPYC).", "ωB97X-D3(BJ) relaxation of a complex, its vibrations, and single points in four functionals, in PySCF (29 atoms): 4,091 s on 16 vCPUs (AMD EPYC)."]}